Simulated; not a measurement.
{"material": "P6₃/mmc V₂GaC(0001) on Fm-3m NaH(100)", "family": "metals on semiconductors and insulators", "design": {"substrate": "NaH", "film": "V2GaC", "fit": 1}, "method": "One abrupt interface between two stoichiometric slabs in vacuum, at 0 K, with the film strained to the substrate. Indices are on the axes of each space group's standard setting. Each crystal was relaxed beforehand in r²SCAN+rVV10 in VASP. The learned potential PET-MAD ranked its faces and endings, and with D3 chose the arrangement, and but for magnetic metals and some other magnets set the film's thinning and inner displacements and each slab's far face, which DFT holds as they are. r²SCAN+rVV10 in our DFT code (PAW, 480 eV, dipole correction) relaxed up to 6 Å on each side of the interface, and the same atoms of each slab alone, for up to three pairs of endings. The values are those of the pair with the highest work of separation less the cost of its two cuts, which is the potential's less what the bare slabs gain in DFT. Band edges are those of the unstrained bulk crystals in HSE06, plus any spin–orbit shift from r²SCAN in VASP, lined up by the atoms' potentials in each slab's middle, and followed to the interface along any field there.", "check_against_measurements": {"summary": "The barriers were compared with published measurements on 249 pairs, whatever face was measured and with a pair's two barriers related by its measured gap, and were 0.45 eV off for electrons and 0.53 for holes (root mean square), with the largest misses on wide gaps. Their differences between two substrates under one metal beat predicting none, though for electrons only narrowly without the gaps of over 5 eV, but those between two metals on one substrate didn't: they were 0.44 eV off against 0.38, though 70% of those measured at 0.2 eV or more had the right sign. The works were compared with those of 62 pairs, mostly from liquid drops on ceramics or glass and then raised by 28% (the median by which the solid metals' calculated surface energies exceed their liquids' measured surface tensions), and were 0.76 J/m² too high on average, most of all on nitrides, SiC and diamond, and their differences were worse than predicting none (1.04 against 0.54 J/m²). The dipole is unchecked. Where two metals' barriers were calculated to differ by 0.65 eV or more, the measured difference was typically a third of that, so a ranking of metals is the calculation's, and may not hold in real contacts. The 25 electron barriers that were calculated at 0.6 eV or less, with 1.5 eV or more for holes, were 0.5 eV too low on average. About a fifth of the library was added after this comparison: most of its magnets, ordered alloys and semimetals, every crystal of over 24 atoms, and those with Pr, Nd or a noble gas. Eleven electron barriers with those metals, seven of them Cr's, were then 0.77 eV off, or 0.43 without Cr on BN, which was 2.2 eV too low. Three more were stopped unfinished.", "properties": {"electron barrier": {"bar": "missed, with an error in a change of substrate of 0.63 eV, against a bar of 0.40 and 1.31 for predicting no change", "least_change_taken_as_resolved": "0.65 eV"}, "hole barrier": {"bar": "missed, with an error in a change of substrate of 0.80 eV, against a bar of 0.40 and 1.71 for predicting no change", "least_change_taken_as_resolved": "0.8 eV"}}, "failed": {"a barrier's change between two metals on one substrate": "an error of 0.44 eV, against a bar of 0.40 and 0.38 for predicting no change", "work of separation": "an error in a change of 1.04 J/m², against a bar of 0.45 and 0.54 for predicting no change"}}, "known_limit": "Against measurements of liquid metals on crystals with a gap, this method's works of separation did worse than predicting no change. They are those of ideal, clean faces, and can be many times the measured ones, above all on diamond, SiC and nitrides. Our DFT code often warns that a k-mesh, which is shifted off Γ, lacks the crystal's symmetry. For 107 bulk crystals with that warning, the HSE06 gaps were within 0.1 eV of VASP's. Its effect on the slabs is untested.", "warnings": ["Nothing tests how far the two crystals would react in time, or whether this interface could be grown. Other faces, endings or oxygen contents can give very different values."], "caution": "Some of these results are doubtful; see the notes after them.", "substrate": {"formula": "NaH", "space_group": "Fm-3m", "lattice_lengths_A": [4.759, 4.759, 4.759], "face": "(100)", "cells_in_the_ending": 1, "outer_planes_before_relaxing": "NaH, NaH at 2.4 Å", "on_the_relaxed_bare_face": "each element's outermost atom lies at a depth of 0.0 Å for H and 0.0 Å for Na", "hse06_gap_eV": 4.9, "r2scan_rvv10_gap_without_spin_orbit_coupling_eV": 4.4, "spin_orbit_coupling_included": false, "bare_ionisation_energy_eV": 5.02, "bare_electron_affinity_eV": 0.13}, "film": {"formula": "V2GaC", "space_group": "P6_3/mmc", "lattice_lengths_A": [2.912, 2.912, 12.758], "face": "(0001)", "cells_in_the_ending": 1, "outer_planes_before_relaxing": "V, C at 1.1 Å, V at 2.2 Å", "on_the_relaxed_bare_face": "each element's outermost atom lies at a depth of 0.0 Å for V, 1.0 Å for C and 4.2 Å for Ga", "note": "The lattice lengths are the unstrained crystal's, and the bare levels the strained film's.", "bare_work_function_eV": 4.8}, "fit": "15 cells of V₂GaC(0001) on 10 of NaH(100), with [25-70] along [01-2], in 113.2 Å² and 280 atoms; the film is strained by +3.4% and −0.5% in the plane and −1.0% along its normal", "values": {"electron_barrier_eV": 0.46, "hole_barrier_eV": 4.43, "work_of_separation_J_per_m2": 1.01, "shortest_distance_across_A": 1.82, "interface_dipole_eV": 4.21}, "standard_errors": {}, "definitions": {"electron_barrier_eV": "The substrate's conduction edge less the Fermi level.", "hole_barrier_eV": "The Fermi level less the substrate's valence edge.", "work_of_separation_J_per_m2": "The energy to part the interface into two relaxed slabs, with the film still strained.", "shortest_distance_across_A": "The shortest distance between an atom of the substrate and one of the film.", "interface_dipole_eV": "How far joining raises the film's levels against the substrate's, from where a common vacuum level puts them."}, "search": ["the learned potential PET-MAD, with D3's dispersion, relaxed 32 placings of 2 pairs of endings, and has a work of separation of 1.66 J/m² for this one", "NaH ends, before relaxing and in one cell of its face, in NaH, NaH at 2.4 Å", "V₂GaC ends, before relaxing and in one cell of its face, in V, C at 1.1 Å, V at 2.2 Å"], "other_endings": ["in the same DFT with V₂GaC ending in Ga, V at 2.1 Å, which ranks 0.39 J/m² behind: electron barrier 2.23 eV, hole barrier 2.66 eV, dipole +2.00 eV and work of separation 0.64 J/m², with a bare work function of 4.36 eV for V₂GaC and Ga–H nearest across (its joined cell's furthest atom, of H, moved 1.44 Å; less sure, for a rearranged joined cell)"], "bonding": "shortest distance across 1.82 Å (V–H, the film's atom first); contacts within 1.17 times their covalent radii and 0.7 Å of both atoms' shortest: V–H 11.5 per nm² at 1.82–1.96 Å, V–Na 2.6 per nm² at 2.71–2.88 Å", "structure": {"cell_A": [[3.365, 10.095, 0.0], [-10.095, 3.365, 0.0], [0.0, 0.0, 43.2]], "symbols": "Na H Na H Na H Na H Na H Na H Na H Na H Na H Na H Na H Na H Na H Na H Na H Na H Na H Na H Na H Na H Na H Na H Na H Na H Na H Na H Na H Na H Na H Na H Na H Na H Na H Na H Na H Na H Na H Na H Na H Na H Na H Na H Na H Na H Na H Na H Na H Na H Na H Na H Na H Na H Na H Na H Na H Na H Na H Na H Na H Na H Na H Na H Na H Na H Na H Na H Na H Na H Na H Na H Na H Na H Na H Na H Na H Na H Na H Na H Na H Na H Ga V C V Ga V C V Ga V C V Ga V C V Ga V C V Ga V C V Ga V C V Ga V C V Ga V C V Ga V C V Ga V C V Ga V C V Ga V C V Ga V C V Ga V C V Ga V C V Ga V C V Ga V C V Ga V C V Ga V C V Ga V C V Ga V C V Ga V C V Ga V C V Ga V C V Ga V C V Ga V C V Ga V C V Ga V C V Ga V C V", "substrate_atoms": 160, "positions_from_the_learned_potential_A": [[-5.05, 5.05, 6.74], [-6.73, 3.37, 6.72], [-3.36, 6.74, 9.1], [-5.04, 5.05, 9.11], [-5.05, 5.05, 11.48], [-6.73, 6.73, 11.48], [-6.73, 3.37, 13.86], [-5.05, 5.05, 13.86], [-5.05, 5.05, 16.24], [-3.37, 3.37, 16.24], [-6.73, 3.37, 18.62], [-5.05, 5.05, 18.62], [-5.03, 5.01, 20.89], [-6.72, 3.35, 21.11], [-6.72, 3.27, 23.38], [-4.88, 4.7, 24.02], [-5.05, 8.41, 6.74], [-6.73, 6.73, 6.72], [-3.36, 10.1, 9.1], [-5.04, 8.42, 9.11], [-5.05, 8.41, 11.48], [-6.73, 10.1, 11.48], [-6.73, 6.73, 13.86], [-5.05, 8.41, 13.86], [-5.05, 8.41, 16.24], [-3.37, 6.73, 16.24], [-6.73, 6.73, 18.62], [-5.05, 8.41, 18.62], [-5.06, 8.4, 20.87], [-6.78, 6.64, 21.07], [-6.65, 6.59, 23.35], [-5.01, 8.45, 22.95], [-5.05, 11.78, 6.74], [-6.73, 10.1, 6.72], [-6.72, 3.37, 9.1], [-5.04, 11.78, 9.11], [-5.05, 11.78, 11.48], [0.0, 0.0, 11.48], [-6.73, 10.1, 13.86], [-5.05, 11.78, 13.86], [-5.05, 11.78, 16.24], [-3.37, 10.1, 16.24], [-6.73, 10.1, 18.62], [-5.05, 11.78, 18.62], [-5.06, 11.76, 20.9], [-6.79, 10.17, 21.08], [-6.53, 10.04, 23.4], [-5.37, 11.89, 24.03], [-1.68, 5.05, 6.74], [-3.37, 3.37, 6.72], [0.01, 6.74, 9.1], [-1.68, 5.05, 9.11], [-1.68, 5.05, 11.48], [-3.37, 6.73, 11.48], [-3.37, 3.37, 13.86], [-1.68, 5.05, 13.86], [-1.68, 5.05, 16.24], [-0.0, 3.37, 16.24], [-3.37, 3.37, 18.62], [-1.68, 5.05, 18.62], [-1.67, 5.06, 20.96], [-3.36, 3.32, 21.1], [-3.35, 3.32, 23.38], [-1.72, 4.65, 24.1], [-1.68, 8.41, 6.74], [-3.37, 6.73, 6.72], [0.01, 10.1, 9.1], [-1.68, 8.42, 9.11], [-1.68, 8.41, 11.48], [-3.37, 10.1, 11.48], [-3.37, 6.73, 13.86], [-1.68, 8.41, 13.86], [-1.68, 8.41, 16.24], [-0.0, 6.73, 16.24], [-3.37, 6.73, 18.62], [-1.68, 8.41, 18.62], [-1.72, 8.42, 20.92], [-3.32, 6.64, 21.12], [-3.61, 6.79, 23.44], [-1.61, 8.79, 24.03], [-5.05, 1.68, 6.74], [-3.37, 10.1, 6.72], [-3.36, 3.37, 9.1], [-5.04, 1.69, 9.11], [-5.05, 1.68, 11.48], [-6.73, 3.37, 11.48], [-3.37, 10.1, 13.86], [-5.05, 1.68, 13.86], [-5.05, 1.68, 16.24], [-0.0, 10.1, 16.24], [-3.37, 10.1, 18.62], [-5.05, 1.68, 18.62], [-1.7, 11.77, 20.87], [-3.31, 10.16, 21.04], [-3.42, 10.02, 23.35], [-2.29, 11.71, 24.11], [-8.41, 5.05, 6.74], [-0.0, 0.0, 6.72], [-6.72, 6.74, 9.1], [-8.41, 5.05, 9.11], [-8.41, 5.05, 11.48], [-0.0, 3.37, 11.48], [0.0, 0.0, 13.86], [-8.41, 5.05, 13.86], [-8.41, 5.05, 16.24], [-6.73, 3.37, 16.24], [0.0, 0.0, 18.62], [-8.41, 5.05, 18.62], [-8.4, 5.03, 20.9], [0.0, 0.03, 21.12], [3.33, 10.07, 23.4], [-7.92, 4.83, 24.08], [-8.41, 8.41, 6.74], [-0.0, 3.37, 6.72], [-6.72, 10.1, 9.1], [-8.41, 8.42, 9.11], [-8.41, 8.41, 11.48], [-0.0, 6.73, 11.48], [0.0, 3.37, 13.86], [-8.41, 8.41, 13.86], [1.68, 5.05, 16.24], [-6.73, 6.73, 16.24], [0.0, 3.37, 18.62], [1.68, 5.05, 18.62], [-8.39, 8.44, 20.89], [-0.0, 3.36, 21.13], [0.05, 3.41, 23.43], [-7.32, 7.97, 25.04], [1.68, 8.41, 6.74], [-0.0, 6.73, 6.72], [-10.09, 3.37, 9.1], [1.69, 8.42, 9.11], [1.68, 8.41, 11.48], [-0.0, 10.1, 11.48], [0.0, 6.73, 13.86], [1.68, 8.41, 13.86], [1.68, 8.41, 16.24], [-6.73, 10.1, 16.24], [0.0, 6.73, 18.62], [1.68, 8.41, 18.62], [1.67, 8.43, 20.95], [-0.02, 6.77, 21.19], [-0.04, 6.99, 23.49], [1.54, 8.75, 23.99], [-1.68, 1.68, 6.74], [-0.0, 10.1, 6.72], [0.01, 3.37, 9.1], [-1.68, 1.69, 9.11], [-1.68, 1.68, 11.48], [-3.37, 3.37, 11.48], [-0.0, 10.1, 13.86], [-1.68, 1.68, 13.86], [-1.68, 1.68, 16.24], [-0.0, 0.0, 16.24], [-0.0, 10.1, 18.62], [-1.68, 1.68, 18.62], [-1.68, 1.69, 20.84], [-0.0, 10.12, 21.11], [-0.05, 10.19, 23.41], [-1.73, 2.27, 24.86], [-4.44, 7.71, 36.48], [-5.94, 6.95, 34.42], [-5.88, 8.67, 33.34], [-4.46, 7.7, 32.26], [-5.96, 6.89, 30.21], [-4.45, 7.7, 28.2], [-5.89, 8.69, 27.19], [-5.96, 7.04, 26.1], [-1.52, 7.48, 36.48], [-3.03, 6.73, 34.42], [-2.96, 8.45, 33.34], [-1.54, 7.47, 32.26], [-3.03, 6.7, 30.2], [-1.52, 7.51, 28.15], [-2.96, 8.46, 27.09], [-3.01, 6.74, 26.13], [1.39, 7.26, 36.48], [-0.11, 6.51, 34.42], [-0.04, 8.22, 33.34], [1.37, 7.25, 32.26], [-0.12, 6.52, 30.2], [1.39, 7.3, 28.12], [-0.04, 8.22, 26.98], [-0.09, 6.44, 26.14], [-6.01, 5.24, 36.48], [-7.51, 4.49, 34.42], [-7.45, 6.2, 33.34], [-6.03, 5.23, 32.26], [-7.54, 4.44, 30.16], [-6.05, 5.16, 28.07], [-7.45, 6.22, 27.09], [-7.6, 4.63, 25.84], [-3.09, 5.02, 36.48], [-4.6, 4.26, 34.42], [-4.53, 5.98, 33.34], [-3.11, 5.0, 32.26], [-4.63, 4.22, 30.17], [-3.13, 4.95, 28.1], [-4.54, 6.0, 27.09], [-4.65, 4.44, 25.83], [-0.18, 4.79, 36.48], [-1.68, 4.04, 34.42], [-1.61, 5.76, 33.34], [-0.2, 4.78, 32.26], [-1.73, 4.0, 30.2], [-0.24, 4.75, 28.17], [-1.62, 5.75, 27.1], [-1.65, 4.1, 25.85], [-7.36, 7.93, 36.48], [1.24, 3.81, 34.42], [1.3, 5.53, 33.34], [-7.38, 7.92, 32.26], [1.18, 3.75, 30.21], [-7.39, 7.91, 28.25], [1.3, 5.53, 27.2], [1.29, 3.89, 26.07], [-7.58, 2.77, 36.48], [-5.72, 12.11, 34.42], [-9.02, 3.74, 33.34], [-7.6, 2.76, 32.26], [-5.71, 12.15, 30.16], [-7.59, 2.78, 27.97], [-9.02, 3.71, 26.86], [-5.69, 12.02, 25.82], [-4.66, 2.55, 36.48], [-2.8, 11.89, 34.42], [-6.1, 3.51, 33.34], [-4.69, 2.54, 32.26], [-2.81, 11.91, 30.14], [-4.72, 2.56, 27.97], [-6.13, 3.54, 26.78], [-2.73, 11.82, 25.83], [-1.75, 2.32, 36.48], [-3.25, 1.57, 34.42], [-3.18, 3.29, 33.34], [-1.77, 2.31, 32.26], [-3.29, 1.56, 30.15], [-1.81, 2.33, 28.07], [-3.22, 3.36, 26.89], [-3.16, 1.61, 25.97], [-8.93, 5.46, 36.48], [-0.33, 1.35, 34.42], [-0.27, 3.06, 33.34], [-8.95, 5.45, 32.26], [-0.36, 1.31, 30.16], [-8.96, 5.41, 28.08], [-0.28, 3.1, 27.04], [-0.39, 1.44, 25.96], [-2.87, 10.18, 36.48], [-4.37, 9.42, 34.42], [-4.31, 11.14, 33.34], [-2.89, 10.16, 32.26], [-4.37, 9.47, 30.19], [-2.85, 10.21, 28.06], [-4.27, 11.13, 26.92], [-4.42, 9.33, 26.06], [0.05, 9.95, 36.48], [-1.46, 9.2, 34.42], [-1.39, 10.92, 33.34], [0.03, 9.94, 32.26], [-1.46, 9.23, 30.18], [0.03, 9.94, 28.02], [-1.36, 10.87, 26.88], [-1.51, 9.07, 25.84], [2.96, 9.73, 36.48], [1.46, 8.97, 34.42], [1.53, 10.69, 33.34], [2.94, 9.72, 32.26], [1.45, 9.01, 30.16], [2.96, 9.72, 28.01], [1.55, 10.64, 26.95], [1.48, 8.88, 25.81], [-5.79, 10.4, 36.48], [-7.29, 9.65, 34.42], [-7.22, 11.36, 33.34], [-5.81, 10.39, 32.26], [-7.3, 9.7, 30.2], [-5.78, 10.46, 28.1], [-7.21, 11.36, 26.95], [-7.32, 9.55, 26.08]], "relaxed_positions_A": [[-5.05, 5.05, 6.74], [-6.73, 3.37, 6.72], [-3.36, 6.74, 9.1], [-5.04, 5.05, 9.11], [-5.05, 5.05, 11.48], [-6.73, 6.73, 11.48], [-6.73, 3.37, 13.86], [-5.05, 5.05, 13.86], [-5.05, 5.05, 16.24], [-3.37, 3.37, 16.24], [-6.73, 3.37, 18.62], [-5.05, 5.05, 18.62], [-5.02, 5.02, 21.01], [-6.72, 3.34, 21.05], [-6.67, 3.27, 23.42], [-4.83, 4.73, 23.94], [-5.05, 8.41, 6.74], [-6.73, 6.73, 6.72], [-3.36, 10.1, 9.1], [-5.04, 8.42, 9.11], [-5.05, 8.41, 11.48], [-6.73, 10.1, 11.48], [-6.73, 6.73, 13.86], [-5.05, 8.41, 13.86], [-5.05, 8.41, 16.24], [-3.37, 6.73, 16.24], [-6.73, 6.73, 18.62], [-5.05, 8.41, 18.62], [-5.08, 8.4, 20.86], [-6.76, 6.62, 20.98], [-6.58, 6.63, 23.44], [-5.08, 8.37, 22.89], [-5.05, 11.78, 6.74], [-6.73, 10.1, 6.72], [-6.72, 3.37, 9.1], [-5.04, 11.78, 9.11], [-5.05, 11.78, 11.48], [0.0, 0.0, 11.48], [-6.73, 10.1, 13.86], [-5.05, 11.78, 13.86], [-5.05, 11.78, 16.24], [-3.37, 10.1, 16.24], [-6.73, 10.1, 18.62], [-5.05, 11.78, 18.62], [-5.07, 11.76, 21.03], [-6.79, 10.16, 20.98], [-6.63, 10.0, 23.45], [-5.42, 11.86, 23.95], [-1.68, 5.05, 6.74], [-3.37, 3.37, 6.72], [0.01, 6.74, 9.1], [-1.68, 5.05, 9.11], [-1.68, 5.05, 11.48], [-3.37, 6.73, 11.48], [-3.37, 3.37, 13.86], [-1.68, 5.05, 13.86], [-1.68, 5.05, 16.24], [0.0, 3.37, 16.24], [-3.37, 3.37, 18.62], [-1.68, 5.05, 18.62], [-1.65, 5.04, 21.05], [-3.37, 3.36, 21.02], [-3.28, 3.32, 23.44], [-1.65, 4.65, 24.09], [-1.68, 8.41, 6.74], [-3.37, 6.73, 6.72], [0.01, 10.1, 9.1], [-1.68, 8.42, 9.11], [-1.68, 8.41, 11.48], [-3.37, 10.1, 11.48], [-3.37, 6.73, 13.86], [-1.68, 8.41, 13.86], [-1.68, 8.41, 16.24], [0.0, 6.73, 16.24], [-3.37, 6.73, 18.62], [-1.68, 8.41, 18.62], [-1.73, 8.44, 21.02], [-3.3, 6.66, 21.04], [-3.55, 6.78, 23.49], [-1.64, 8.79, 23.97], [-5.05, 1.68, 6.74], [-3.37, 10.1, 6.72], [-3.36, 3.37, 9.1], [-5.04, 1.69, 9.11], [-5.05, 1.68, 11.48], [-6.73, 3.37, 11.48], [-3.37, 10.1, 13.86], [-5.05, 1.68, 13.86], [-5.05, 1.68, 16.24], [0.0, 10.1, 16.24], [-3.37, 10.1, 18.62], [-5.05, 1.68, 18.62], [-1.69, 11.77, 20.99], [-3.34, 10.15, 20.98], [-3.54, 9.95, 23.44], [-2.44, 11.63, 24.07], [-8.41, 5.05, 6.74], [-0.0, 0.0, 6.72], [-6.72, 6.74, 9.1], [-8.41, 5.05, 9.11], [-8.41, 5.05, 11.48], [0.0, 3.37, 11.48], [0.0, 0.0, 13.86], [-8.41, 5.05, 13.86], [-8.41, 5.05, 16.24], [-6.73, 3.37, 16.24], [0.0, 0.0, 18.62], [-8.41, 5.05, 18.62], [-8.42, 5.03, 21.02], [0.01, -0.01, 21.03], [3.29, 10.08, 23.47], [-7.8, 4.86, 24.06], [-8.41, 8.41, 6.74], [-0.0, 3.37, 6.72], [-6.72, 10.1, 9.1], [-8.41, 8.42, 9.11], [-8.41, 8.41, 11.48], [0.0, 6.73, 11.48], [0.0, 3.37, 13.86], [-8.41, 8.41, 13.86], [1.68, 5.05, 16.24], [-6.73, 6.73, 16.24], [0.0, 3.37, 18.62], [1.68, 5.05, 18.62], [-8.4, 8.42, 21.01], [-0.01, 3.38, 21.02], [0.06, 3.37, 23.49], [-7.26, 7.96, 25.12], [1.68, 8.41, 6.74], [-0.0, 6.73, 6.72], [-10.09, 3.37, 9.1], [1.69, 8.42, 9.11], [1.68, 8.41, 11.48], [0.0, 10.1, 11.48], [0.0, 6.73, 13.86], [1.68, 8.41, 13.86], [1.68, 8.41, 16.24], [-6.73, 10.1, 16.24], [0.0, 6.73, 18.62], [1.68, 8.41, 18.62], [1.67, 8.44, 21.05], [-0.04, 6.78, 21.11], [-0.04, 7.01, 23.52], [1.51, 8.7, 23.96], [-1.68, 1.68, 6.74], [-0.0, 10.1, 6.72], [0.01, 3.37, 9.1], [-1.68, 1.69, 9.11], [-1.68, 1.68, 11.48], [-3.37, 3.37, 11.48], [0.0, 10.1, 13.86], [-1.68, 1.68, 13.86], [-1.68, 1.68, 16.24], [0.0, 0.0, 16.24], [0.0, 10.1, 18.62], [-1.68, 1.68, 18.62], [-1.68, 1.68, 20.96], [-0.03, 10.09, 21.02], [-0.08, 10.21, 23.46], [-1.71, 2.39, 24.99], [-4.43, 7.72, 36.49], [-5.93, 6.97, 34.42], [-5.86, 8.69, 33.34], [-4.45, 7.71, 32.26], [-5.95, 6.89, 30.24], [-4.44, 7.69, 28.24], [-5.88, 8.7, 27.23], [-5.92, 7.05, 26.17], [-1.51, 7.5, 36.49], [-3.01, 6.74, 34.42], [-2.95, 8.46, 33.34], [-1.53, 7.49, 32.26], [-3.02, 6.71, 30.23], [-1.5, 7.51, 28.19], [-2.94, 8.48, 27.14], [-3.0, 6.77, 26.18], [1.4, 7.27, 36.49], [-0.1, 6.52, 34.42], [-0.03, 8.24, 33.34], [1.38, 7.26, 32.26], [-0.11, 6.52, 30.22], [1.4, 7.31, 28.15], [-0.03, 8.25, 26.99], [-0.07, 6.45, 26.17], [-6.0, 5.25, 36.49], [-7.5, 4.5, 34.42], [-7.44, 6.22, 33.34], [-6.02, 5.24, 32.26], [-7.55, 4.45, 30.18], [-6.04, 5.17, 28.1], [-7.44, 6.21, 27.09], [-7.57, 4.61, 25.87], [-3.08, 5.03, 36.49], [-4.58, 4.28, 34.42], [-4.52, 5.99, 33.34], [-3.1, 5.02, 32.26], [-4.64, 4.22, 30.19], [-3.11, 4.96, 28.14], [-4.53, 5.98, 27.11], [-4.61, 4.41, 25.86], [-0.17, 4.8, 36.49], [-1.67, 4.05, 34.42], [-1.6, 5.77, 33.34], [-0.19, 4.79, 32.26], [-1.74, 4.0, 30.22], [-0.22, 4.74, 28.19], [-1.6, 5.75, 27.13], [-1.65, 4.12, 25.9], [-7.34, 7.95, 36.49], [1.25, 3.83, 34.42], [1.31, 5.54, 33.34], [-7.37, 7.93, 32.26], [1.19, 3.76, 30.23], [-7.38, 7.91, 28.27], [1.31, 5.52, 27.21], [1.31, 3.91, 26.07], [-7.57, 2.79, 36.49], [-5.71, 12.13, 34.42], [-9.01, 3.75, 33.34], [-7.59, 2.77, 32.26], [-5.73, 12.16, 30.18], [-7.58, 2.79, 28.01], [-9.01, 3.73, 26.88], [-5.66, 12.04, 25.84], [-4.65, 2.56, 36.49], [-2.79, 11.9, 34.42], [-6.09, 3.53, 33.34], [-4.67, 2.55, 32.26], [-2.83, 11.92, 30.17], [-4.7, 2.57, 28.02], [-6.11, 3.54, 26.82], [-2.74, 11.85, 25.85], [-1.74, 2.34, 36.49], [-3.24, 1.58, 34.42], [-3.17, 3.3, 33.34], [-1.76, 2.33, 32.26], [-3.31, 1.57, 30.17], [-1.79, 2.32, 28.11], [-3.2, 3.36, 26.94], [-3.15, 1.64, 25.98], [-8.92, 5.48, 36.49], [-0.32, 1.36, 34.42], [-0.26, 3.08, 33.34], [-8.94, 5.47, 32.26], [-0.37, 1.32, 30.18], [-8.97, 5.42, 28.1], [-0.27, 3.12, 27.04], [-0.38, 1.46, 25.98], [-2.86, 10.19, 36.49], [-4.36, 9.44, 34.42], [-4.29, 11.15, 33.34], [-2.88, 10.18, 32.26], [-4.37, 9.47, 30.21], [-2.83, 10.23, 28.09], [-4.26, 11.16, 26.95], [-4.4, 9.35, 26.13], [0.06, 9.96, 36.49], [-1.44, 9.21, 34.42], [-1.38, 10.93, 33.34], [0.04, 9.95, 32.26], [-1.46, 9.24, 30.2], [0.04, 9.96, 28.03], [-1.35, 10.89, 26.88], [-1.52, 9.08, 25.88], [2.98, 9.74, 36.49], [1.47, 8.99, 34.42], [1.54, 10.7, 33.34], [2.95, 9.73, 32.26], [1.44, 9.02, 30.18], [2.97, 9.73, 28.03], [1.55, 10.64, 26.94], [1.48, 8.9, 25.85], [-5.77, 10.41, 36.49], [-7.28, 9.66, 34.42], [-7.21, 11.38, 33.34], [-5.8, 10.4, 32.26], [-7.3, 9.7, 30.23], [-5.78, 10.48, 28.13], [-7.19, 11.39, 26.95], [-7.3, 9.56, 26.14]], "largest_force_eV_per_A": 0.04}, "notes_on_the_results": {"warnings": ["The joined cell has rearranged, moving an atom of H in NaH by 2.1 Å, and another search could end elsewhere.", "The crystals have begun to react or mix, and the values include that. These atoms have lost at least half of their shortest bonds to their own crystal, and are bonded to the other: 2 H of NaH (from Na to V)."]}, "run_times": ["structure search with the learned potential PET-MAD and D3 (280 atoms): 472 s on 16 vCPUs (Intel Xeon).", "r²SCAN+rVV10 potentials and edges of a bulk crystal in our DFT code (2 atoms): 5 s on 16 vCPUs (AMD EPYC).", "HSE06 band edges of a bulk crystal in our DFT code (2 atoms): 4 s on 16 vCPUs (AMD EPYC).", "r²SCAN+rVV10 relaxation of a slab in our DFT code (280 atoms): 3,636 s on 16 vCPUs (AMD EPYC).", "r²SCAN+rVV10 single point of a slab in our DFT code, 2 runs (280 atoms): 301 to 566 s each on 60 vCPUs (AMD EPYC, Intel Xeon).", "r²SCAN+rVV10 relaxation of a slab in our DFT code, 4 runs (120 to 280 atoms): 69 to 666 s each on 16 vCPUs (AMD EPYC).", "r²SCAN+rVV10 single point of a slab in our DFT code, 3 runs (120 to 160 atoms): 75 to 323 s each on 16 vCPUs (AMD EPYC)."]}